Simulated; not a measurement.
{"series": "Ideal strengths of Co2Si-type Rh2Si", "what_changes": "the load", "about": "These values are gathered from the members' own records, and the series may have further members that aren't given here. A pair of members is compared in the methods that have both. The methods disagree on it if two put it in opposite orders, each by more than any stated margin, and it's otherwise too close to tell if one is within that margin. Signs are counted likewise. A percentage is null where the mean size is within the margin. Agreement between methods doesn't show that they're right.", "quantities": [{"quantity": "the peak stress, in GPa", "methods_and_checks": [{"for": ["tension along [0 0 1]", "tension along [0 1 0]", "tension along [1 0 0]"], "about": "The ideal strength is the first peak of the true stress against the engineering strain, along a path that keeps the cell's periodicity and the symmetry that the load leaves. It is an upper bound for a crystal with no defects, and real ones usually fail far below it. Each functional followed its own path in VASP 6.6.1 (a patched build). On the cases calculated so far, the main method missed its check against published measurements, most of them taken from abstracts or at second hand: the limit in tension should be at least the strength of the best whiskers, nanowires and sheets, and was 2.4 times that at the median of 31 axes. But it was over 10% below in 5, mostly fcc metals along [1 1 0], whose measurements are themselves doubtful. Over all, the order was right in 84% of the pairs whose measurements differ by over 30%."}, {"for": ["shear on (0 1 0) along [0 0 1]", "shear on (0 1 0) along [1 0 0]", "shear on (1 0 1) along [0 1 0]"], "about": "The ideal strength is the first peak of the true stress against the engineering strain, along a path that keeps the cell's periodicity and the symmetry that the load leaves. It is an upper bound for a crystal with no defects, and real ones usually fail far below it. Each functional followed its own path in VASP 6.6.1 (a patched build). On the cases calculated so far, the main method missed its check against published measurements, most of them taken from abstracts or at second hand: a crystal's lowest limit in shear differed from the stress at an indenter's first pop-in by 38% (1.9 GPa) at the median of 22 crystals, and was the higher in 12, and the order was right in 83% of the pairs whose measurements differ by over 30%."}], "members": [{"member": "tension along [0 0 1]", "r2SCAN": 11.2, "PBEsol": 13.4, "RPBE": 9.83}, {"member": "tension along [0 1 0]", "note": "In r²SCAN the path becomes unstable at about 10.3% strain and 16.7 GPa, which is 79% of its highest stress, by a soft phonon at q = (0.5, 0.5, 0). Beyond that the crystal would leave this path. It may fail there, or turn into a less symmetric form that carries more, which wasn't followed.", "r2SCAN": 21.2, "PBEsol": 21.6, "RPBE": 18.5}, {"member": "tension along [1 0 0]", "r2SCAN": 11.8, "PBEsol": 14.1, "RPBE": 11.1}, {"member": "shear on (0 1 0) along [0 0 1]", "note": "The functionals peak at very different strains, so they may not fail in the same way.", "r2SCAN": 9.84, "PBEsol": 11.0, "RPBE": 8.98}, {"member": "shear on (0 1 0) along [1 0 0]", "r2SCAN": 13.7, "PBEsol": 13.5, "RPBE": 12.0}, {"member": "shear on (1 0 1) along [0 1 0]", "r2SCAN": 10.3, "PBEsol": 11.9, "RPBE": 9.43}], "agreement": {"margin": 0.2, "all methods": {"on_each_member's_sign": {"agree": 6, "disagree": 0}, "on_each_pair's_order": {"agree": 13, "disagree": 1, "too_close_to_tell": 1}}, "PBEsol against r2SCAN": {"on_each_member's_sign": {"agree": 6, "disagree": 0}, "on_each_pair's_order": {"agree": 13, "disagree": 1, "too_close_to_tell": 1}, "mean_difference": 1.24, "mean_absolute_difference_as_percent_of_the_mean_size": 10.1, "mean_absolute_difference_in_changes_between_members_as_percent_of_their_mean_size": 27.1}, "RPBE against r2SCAN": {"on_each_member's_sign": {"agree": 6, "disagree": 0}, "on_each_pair's_order": {"agree": 15, "disagree": 0}, "mean_difference": -1.37, "mean_absolute_difference_as_percent_of_the_mean_size": 10.5, "mean_absolute_difference_in_changes_between_members_as_percent_of_their_mean_size": 19.3}}}, {"quantity": "the strain at the peak, in per cent", "methods_and_checks": [{"for": ["tension along [0 0 1]", "tension along [0 1 0]", "tension along [1 0 0]"], "about": "The ideal strength is the first peak of the true stress against the engineering strain, along a path that keeps the cell's periodicity and the symmetry that the load leaves. It is an upper bound for a crystal with no defects, and real ones usually fail far below it. Each functional followed its own path in VASP 6.6.1 (a patched build). On the cases calculated so far, the main method missed its check against published measurements, most of them taken from abstracts or at second hand: the limit in tension should be at least the strength of the best whiskers, nanowires and sheets, and was 2.4 times that at the median of 31 axes. But it was over 10% below in 5, mostly fcc metals along [1 1 0], whose measurements are themselves doubtful. Over all, the order was right in 84% of the pairs whose measurements differ by over 30%."}, {"for": ["shear on (0 1 0) along [0 0 1]", "shear on (0 1 0) along [1 0 0]", "shear on (1 0 1) along [0 1 0]"], "about": "The ideal strength is the first peak of the true stress against the engineering strain, along a path that keeps the cell's periodicity and the symmetry that the load leaves. It is an upper bound for a crystal with no defects, and real ones usually fail far below it. Each functional followed its own path in VASP 6.6.1 (a patched build). On the cases calculated so far, the main method missed its check against published measurements, most of them taken from abstracts or at second hand: a crystal's lowest limit in shear differed from the stress at an indenter's first pop-in by 38% (1.9 GPa) at the median of 22 crystals, and was the higher in 12, and the order was right in 83% of the pairs whose measurements differ by over 30%."}], "members": [{"member": "tension along [0 0 1]", "r2SCAN": 20.0, "PBEsol": 20.0, "RPBE": 20.0}, {"member": "tension along [0 1 0]", "note": "In r²SCAN the path becomes unstable at about 10.3% strain and 16.7 GPa, which is 79% of its highest stress, by a soft phonon at q = (0.5, 0.5, 0). Beyond that the crystal would leave this path. It may fail there, or turn into a less symmetric form that carries more, which wasn't followed.", "r2SCAN": 17.5, "PBEsol": 15.7, "RPBE": 17.5}, {"member": "tension along [1 0 0]", "r2SCAN": 18.8, "PBEsol": 22.5, "RPBE": 20.0}, {"member": "shear on (0 1 0) along [0 0 1]", "note": "The functionals peak at very different strains, so they may not fail in the same way.", "r2SCAN": 28.0, "PBEsol": 15.3, "RPBE": 24.5}, {"member": "shear on (0 1 0) along [1 0 0]", "r2SCAN": 14.0, "PBEsol": 13.4, "RPBE": 14.0}, {"member": "shear on (1 0 1) along [0 1 0]", "r2SCAN": 12.2, "PBEsol": 14.0, "RPBE": 14.0}], "agreement": {"margin": 2.0, "all methods": {"on_each_member's_sign": {"agree": 6, "disagree": 0}, "on_each_pair's_order": {"agree": 6, "disagree": 2, "too_close_to_tell": 7}}, "PBEsol against r2SCAN": {"on_each_member's_sign": {"agree": 6, "disagree": 0}, "on_each_pair's_order": {"agree": 6, "disagree": 2, "too_close_to_tell": 7}, "mean_difference": -1.6, "mean_absolute_difference_as_percent_of_the_mean_size": 18.6, "mean_absolute_difference_in_changes_between_members_as_percent_of_their_mean_size": 95.0}, "RPBE against r2SCAN": {"on_each_member's_sign": {"agree": 6, "disagree": 0}, "on_each_pair's_order": {"agree": 12, "disagree": 0, "too_close_to_tell": 3}, "mean_difference": -0.0833, "mean_absolute_difference_as_percent_of_the_mean_size": 5.9, "mean_absolute_difference_in_changes_between_members_as_percent_of_their_mean_size": 30.6}}}]}